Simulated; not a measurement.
{"series": "Thermal ALD on Ni₂Al₃(10-11) with AlH(CH3)2", "what_changes": "the metal's precursor", "about": "These values are gathered from the members' own records, and the series may have further members that aren't given here. A pair of members is compared in the methods that have both. The methods disagree on it if two put it in opposite orders, each by more than any stated margin, and it's otherwise too close to tell if one is within that margin. Signs are counted likewise. A percentage is null where the mean size is within the margin. Agreement between methods doesn't show that they're right.", "quantities": [{"quantity": "the lowest temperature at which the film grows, limited or not, in K", "methods_and_checks": ["Our own mean-field simulations of thermal ALD on one face of the film, every 25 °C from 50 to 650 °C, with rate constants from plane-wave DFT: rev-vdW-DF2's structures and vibrations, and each functional's single points. Doses are 10 Pa of the precursor for 2 s and 100 Pa of each co-reactant for 10 s. optB88-vdW is close kin to rev-vdW-DF2, and RPBE has no dispersion, which can give a molecule a false barrier to landing. The model has only the film's own surface and buries free carbon only where a quantity says so, so it can miss the decomposition that ends a real window. It assumes that by-products never return, so that an uphill cycle can run, that a dose of Si or B limits itself, and that just one layer of a compound film can react in a cycle, and mixes freely. It also assumes that H and a co-reactant's own species don't crowd the precursor's, though in DFT's layers they do. Many windows rest on that, so a note gives rev-vdW-DF2's value with shared crowding where it differs. Each cycle has its own list of steps, whose choice can change a carbon-bearing precursor's growth hundreds of times, and decide whether there is any. A full layer can jam, since a step's products need their whole size in it, which can give a false lack of growth. Growth can be very sensitive to those sizes: making one residue 7% smaller cut one cycle's a hundredfold, and giving fragments that differ only in H their own sizes, in place of one, moved some onsets by over 200 K, in several functionals alike. Growth counts as the film's where it's near its composition, the precursor doesn't go on depositing with its residues, and no one foreign solid stays favoured, with over one atom a nm² of its foreign elements on the face, through all the doses (in unlimited growth, the precursor's) of the last cycle, or of most of the last ones where they swing. One usually is after some dose, so a real film may be impure. Growth doesn't count as self-limited where a longer dose of the precursor, or of a co-reactant with Al or Zn, was found to raise the deposit steeply, to several layers. All four functionals put every checked deposition from a halide, a carbonyl or RuO4 too far uphill, by about half of its enthalpy's mean size, so a lack of growth, or etching, may be false even where they agree. This model missed our pass mark against published processes (70% of each outcome right, and temperatures within 50 K, better than guessing their median and 75% in order). So did an earlier version, whose cases guided its changes. It ran at its own doses, on flat faces, and is fitted to no case, but wasn't built blind to any. Growth counted, self-limited or not, at any temperature that the paper tried, unless one foreign solid stayed favoured. The figures are rev-vdW-DF2's. Its new cases are too few for a pass. Of 6 processes that grew the metal, it grew it in 3, but all of those are just old cases with one more dose. In 6 that grew an oxide or a nitride, it grew no metal, but nothing else either. For 7 precursors, its temperatures of decomposition were a mean 219 K from the published ones (42% of the absolute temperature; +162 K with its sign), or 120 K (23%; +40 K) if their carbon can become graphite, against 85 K for guessing their median. Many of the published ones are only upper bounds, and one is disputed. On the old cases, which are no test of the changes, it grew the metal in 19 of the 24 that did (RPBE in 4, and rev-vdW-DF2 in 2 if every adsorbate crowds every other), and wrongly in 3 of the 11 that didn't. It was off by 78 K (16%; +58 K) in 18 lowest reported temperatures of growth, against 47 K for guessing, and by 267 K (50%; +255 K) in 8 of decomposition, or 126 K (24%; +37 K) with graphite, against 86 K. Temperatures outside 50 to 650 °C count as those ends, and without graphite 9 of the 15 precursors didn't decompose below 650 °C. Most of the processes that grew the metal burn the ligands of Ru, Rh or Ir, and none confirms the model's growth from a chloride, or of a silicide or an aluminide. The model also missed our pass mark on published processes for Co, Cu, Ni, Pt, W and four nitrides, with no silicide or aluminide among them. They were listed beforehand, but the model was then changed after runs on closely related cycles, and a few weren't calculated. In rev-vdW-DF2 it grew the metal in 13 of 15 that did (7 if every adsorbate crowds every other, and 4 in RPBE), though two of those were only a Cu precursor's own decomposition. The count stayed at 13 until more of nitrogen's steps were added, which made it 14, but that came after these results had been seen, so the gain is no test. It grew the metal in just 2 of 12 more that had been set aside as poorer tests. It grew a conducting nitride in 2 of 10 that did, and only from 450 °C. Of 28 that gave an oxide, another nitride or nothing, it wrongly grew the conductor in 11 (4 with that crowding), and nothing in 14. With O₂ or O₃ as the only co-reactant, all 12 processes of Co, Cu, Ni and W really gave oxides, but it gave the metal in 7. It was off by a mean 122 K (23% of the absolute temperature; +89 K with its sign) in 11 lowest reported temperatures of growth, most of all on the nitrides, against 79 K for guessing their median. In 11 temperatures of decomposition, many only bounds and none on Cu or Ni, it was off by 264 K (51%; +264 K), or 135 K (26%; +84 K) with graphite, against 66 K. Those figures count as 650 °C the 2 that didn't grow below that, and the 7 that didn't decompose (1 with graphite)."], "members": [{"member": "Ni(CH2CHCH2)2", "note": "None up to 923 K in rev-vdW-DF2, r²SCAN+rVV10 and RPBE. Perhaps lower in optB88-vdW. Any metal from the precursor by itself grows at this compound face's rates, though it would soon cover the face, so such growth may be false. As the precursor lands, a ligand already lets go of much of its hold on the metal, so its binding includes that, and its first barriers aren't those of the whole molecule. Whether a search finds such a form is partly chance, and can make similar precursors' binding differ by over 2 eV. The precursor's carbon has no sink in the model's main runs, so any that stays shuts the face, and limits the growth by assumption. A lack of deposition by the precursor alone, or a window's upper end, is therefore no sign that it's stable. In the other limit, if its carbon can also become graphite with no barrier, which may be too easy, the precursor alone first goes on depositing at 375 °C in rev-vdW-DF2. Only bare C atoms and chains become graphite, so any other fragments can jam the face, and delay that by over 100 K. In rev-vdW-DF2 at 75 °C a dose converts or removes nearly all of the main solid in the one layer within reach, so with a deeper reach it might go on."}, {"member": "Ni(CH2CHCH2)Cp", "note": "None up to 923 K in rev-vdW-DF2, r²SCAN+rVV10, optB88-vdW and RPBE. Any metal from the precursor by itself grows at this compound face's rates, though it would soon cover the face, so such growth may be false. The precursor's carbon has no sink in the model's main runs, so any that stays shuts the face, and limits the growth by assumption. A lack of deposition by the precursor alone, or a window's upper end, is therefore no sign that it's stable. Only bare C atoms and chains become graphite, so any other fragments can jam the face, and delay that by over 100 K."}, {"member": "Ni(CO)4", "note": "None up to 923 K in rev-vdW-DF2, r²SCAN+rVV10, optB88-vdW and RPBE. Any metal from the precursor by itself grows at this compound face's rates, though it would soon cover the face, so such growth may be false. The precursor's carbon has no sink in the model's main runs, so any that stays shuts the face, and limits the growth by assumption. A lack of deposition by the precursor alone, or a window's upper end, is therefore no sign that it's stable. In the other limit, if its carbon can also become graphite with no barrier, which may be too easy, the precursor alone first goes on depositing at 75 °C in rev-vdW-DF2. Only bare C atoms and chains become graphite, so any other fragments can jam the face, and delay that by over 100 K. In r²SCAN+rVV10 the equations couldn't be integrated at some temperatures up to 400 °C, which count as giving no growth."}, {"member": "Ni(EtCp)2", "note": "None up to 923 K in rev-vdW-DF2, r²SCAN+rVV10, optB88-vdW and RPBE. In rev-vdW-DF2, r²SCAN+rVV10 and optB88-vdW it may lie at a temperature above 673 K whose equations couldn't be integrated. The precursor's carbon has no sink in the model's main runs, so any that stays shuts the face, and limits the growth by assumption. A lack of deposition by the precursor alone, or a window's upper end, is therefore no sign that it's stable. In the other limit, if its carbon can also become graphite with no barrier, which may be too easy, the precursor alone first goes on depositing at 400 °C in rev-vdW-DF2. Only bare C atoms and chains become graphite, so any other fragments can jam the face, and delay that by over 100 K. In optB88-vdW and RPBE the equations couldn't be integrated at some temperatures up to 400 °C, which count as giving no growth."}, {"member": "Ni(Me-amd)2", "note": "None up to 923 K in rev-vdW-DF2, r²SCAN+rVV10, optB88-vdW and RPBE. How much of it would form wasn't calculated. Any metal from the precursor by itself grows at this compound face's rates, though it would soon cover the face, so such growth may be false. As the precursor lands, a ligand already lets go of much of its hold on the metal, so its binding includes that, and its first barriers aren't those of the whole molecule. Whether a search finds such a form is partly chance, and can make similar precursors' binding differ by over 2 eV. The precursor's carbon has no sink in the model's main runs, so any that stays shuts the face, and limits the growth by assumption. A lack of deposition by the precursor alone, or a window's upper end, is therefore no sign that it's stable. In the other limit, if its carbon can also become graphite with no barrier, which may be too easy, the precursor alone first goes on depositing at 100 °C in rev-vdW-DF2. Only bare C atoms and chains become graphite, so any other fragments can jam the face, and delay that by over 100 K. At 225 °C in rev-vdW-DF2; 75 and 225 °C in optB88-vdW the cycles don't settle, but swing, and their mean is given. Such swings need the model's uniform layer, and may not be real. In rev-vdW-DF2 at 75 to 150, 225 to 275 and 325 to 400 °C a dose converts or removes nearly all of the main solid in the one layer within reach, so with a deeper reach it might go on. Near or below the simulated amounts of C* and N*, DFT's layers rebuild the face or react, so their saturation is unsure, and a real face may go on reacting."}, {"member": "Ni(PF3)4", "note": "None up to 923 K in rev-vdW-DF2, r²SCAN+rVV10, optB88-vdW and RPBE. In rev-vdW-DF2, optB88-vdW and RPBE the equations couldn't be integrated at some temperatures up to 400 °C, which count as giving no growth."}, {"member": "Ni(acac)2", "note": "None up to 923 K in rev-vdW-DF2, r²SCAN+rVV10, optB88-vdW and RPBE. In rev-vdW-DF2 and optB88-vdW it may lie at a temperature above 673 K whose equations couldn't be integrated. How much of it would form wasn't calculated. As the precursor lands, a ligand already lets go of much of its hold on the metal, so its binding includes that, and its first barriers aren't those of the whole molecule. Whether a search finds such a form is partly chance, and can make similar precursors' binding differ by over 2 eV. The precursor's carbon has no sink in the model's main runs, so any that stays shuts the face, and limits the growth by assumption. A lack of deposition by the precursor alone, or a window's upper end, is therefore no sign that it's stable. In the other limit, if its carbon can also become graphite with no barrier, which may be too easy, the precursor alone still stops up to 650 °C in rev-vdW-DF2. Other residues, or fragments that don't reach bare C, can still shut the face, so that is no sign of stability either. In optB88-vdW and RPBE the equations couldn't be integrated at some temperatures up to 400 °C, which count as giving no growth. At 75 °C in RPBE the cycles don't settle, but swing, and their mean is given. Such swings need the model's uniform layer, and may not be real."}, {"member": "Ni(dmap)2", "note": "None up to 923 K in optB88-vdW and RPBE. Perhaps lower in rev-vdW-DF2. With shared crowding, 348 K. At 50 °C rev-vdW-DF2 favours solid Al2O3 after Ni(dmap)2, by 0.26 eV an atom. The model keeps such atoms on top, for another dose to remove, so a real film may be less pure, or that solid. Any metal from the precursor by itself grows at this compound face's rates, though it would soon cover the face, so such growth may be false. As the precursor lands, a ligand already lets go of much of its hold on the metal, so its binding includes that, and its first barriers aren't those of the whole molecule. Whether a search finds such a form is partly chance, and can make similar precursors' binding differ by over 2 eV. The precursor's carbon has no sink in the model's main runs, so any that stays shuts the face, and limits the growth by assumption. A lack of deposition by the precursor alone, or a window's upper end, is therefore no sign that it's stable. In the other limit, if its carbon can also become graphite with no barrier, which may be too easy, the precursor alone first goes on depositing at 225 °C in rev-vdW-DF2. Only bare C atoms and chains become graphite, so any other fragments can jam the face, and delay that by over 100 K. In rev-vdW-DF2 at 50 to 125 and 250 to 400 °C a dose converts or removes nearly all of the main solid in the one layer within reach, so with a deeper reach it might go on. Near or below the simulated amounts of O*, DFT's layers rebuild the face or react, so their saturation is unsure, and a real face may go on reacting.", "r²SCAN+rVV10": 373.0}, {"member": "Ni(iPr-amd)2", "note": "None up to 923 K in rev-vdW-DF2, r²SCAN+rVV10, optB88-vdW and RPBE. As the precursor lands, a ligand already lets go of much of its hold on the metal, so its binding includes that, and its first barriers aren't those of the whole molecule. Whether a search finds such a form is partly chance, and can make similar precursors' binding differ by over 2 eV. The precursor's carbon has no sink in the model's main runs, so any that stays shuts the face, and limits the growth by assumption. A lack of deposition by the precursor alone, or a window's upper end, is therefore no sign that it's stable. In the other limit, if its carbon can also become graphite with no barrier, which may be too easy, the precursor alone still stops up to 650 °C in rev-vdW-DF2. Other residues, or fragments that don't reach bare C, can still shut the face, so that is no sign of stability either. In RPBE the equations couldn't be integrated at some temperatures up to 400 °C, which count as giving no growth."}, {"member": "Ni(iPr-dad)2", "note": "None up to 923 K in rev-vdW-DF2, r²SCAN+rVV10, optB88-vdW and RPBE. As the precursor lands, a ligand already lets go of much of its hold on the metal, so its binding includes that, and its first barriers aren't those of the whole molecule. Whether a search finds such a form is partly chance, and can make similar precursors' binding differ by over 2 eV. The precursor's carbon has no sink in the model's main runs, so any that stays shuts the face, and limits the growth by assumption. A lack of deposition by the precursor alone, or a window's upper end, is therefore no sign that it's stable. In the other limit, if its carbon can also become graphite with no barrier, which may be too easy, the precursor alone still stops up to 650 °C in rev-vdW-DF2. Other residues, or fragments that don't reach bare C, can still shut the face, so that is no sign of stability either. In RPBE the equations couldn't be integrated at some temperatures up to 400 °C, which count as giving no growth."}, {"member": "Ni(tmeda)Cl2", "note": "None up to 923 K in rev-vdW-DF2, r²SCAN+rVV10 and RPBE. Perhaps lower in optB88-vdW. With shared crowding, 348 K. As the precursor lands, a ligand already lets go of much of its hold on the metal, so its binding includes that, and its first barriers aren't those of the whole molecule. Whether a search finds such a form is partly chance, and can make similar precursors' binding differ by over 2 eV. The precursor's carbon has no sink in the model's main runs, so any that stays shuts the face, and limits the growth by assumption. A lack of deposition by the precursor alone, or a window's upper end, is therefore no sign that it's stable. In the other limit, if its carbon can also become graphite with no barrier, which may be too easy, the precursor alone still stops up to 650 °C in rev-vdW-DF2. Other residues, or fragments that don't reach bare C, can still shut the face, so that is no sign of stability either. Each functional takes free Ni(tmeda)Cl2 at its own lowest spin, with 0 unpaired electrons in rev-vdW-DF2, but 2 in r²SCAN+rVV10 and 2 in RPBE. On the face they all began from rev-vdW-DF2's spin, so one that favours another may bind it too weakly, by up to several tenths of an eV. In rev-vdW-DF2 at 375 to 400 °C a dose converts or removes nearly all of the main solid in the one layer within reach, so with a deeper reach it might go on."}, {"member": "NiCl2", "note": "None up to 923 K in optB88-vdW and RPBE. Perhaps lower in rev-vdW-DF2. With shared crowding, none. The cycles already deposit from 348 K in optB88-vdW (solid Al4C3), and only the favouring of that solid keeps this from counting. How much of it would form wasn't calculated. At 50 °C rev-vdW-DF2 favours solid AlCl3 after NiCl2, by 0.46 eV an atom. The model keeps such atoms on top, for another dose to remove, so a real film may be less pure, or that solid. For this halide the functionals may err downhill. rev-vdW-DF2's enthalpy of NiCl2(g) → Ni(s) + Cl2(g) at 25 °C is 0.29 eV, 63% under CCSD(T)'s 0.78 (which uses the metal's measured sublimation), and optB88-vdW's is near it. So their growth, above all by the precursor alone, may be false or begin too cold. Any metal from the precursor by itself grows at this compound face's rates, though it would soon cover the face, so such growth may be false. AlCl leaves as fast as its vapour pressure in the model allows at 175 °C in optB88-vdW. That rate is an upper bound, and the pressure can be several powers of ten off, so any etching, onset or end of growth there is unsure. In rev-vdW-DF2 NiCl2's dose is over 10,000 times its vapour pressure at 50 to 275 °C, so it would probably just condense there. The model doesn't let it, so any growth there may be false. In rev-vdW-DF2 at 75 to 400 °C a dose converts or removes nearly all of the main solid in the one layer within reach, so with a deeper reach it might go on.", "r²SCAN+rVV10": 348.0}, {"member": "NiCp(NO)", "note": "None up to 923 K in rev-vdW-DF2, r²SCAN+rVV10, optB88-vdW and RPBE. Any metal from the precursor by itself grows at this compound face's rates, though it would soon cover the face, so such growth may be false. The precursor's carbon has no sink in the model's main runs, so any that stays shuts the face, and limits the growth by assumption. A lack of deposition by the precursor alone, or a window's upper end, is therefore no sign that it's stable. In the other limit, if its carbon can also become graphite with no barrier, which may be too easy, the precursor alone still stops up to 650 °C in rev-vdW-DF2. Other residues, or fragments that don't reach bare C, can still shut the face, so that is no sign of stability either."}, {"member": "NiCp2", "note": "None up to 923 K in rev-vdW-DF2, r²SCAN+rVV10, optB88-vdW and RPBE. The precursor's carbon has no sink in the model's main runs, so any that stays shuts the face, and limits the growth by assumption. A lack of deposition by the precursor alone, or a window's upper end, is therefore no sign that it's stable. In the other limit, if its carbon can also become graphite with no barrier, which may be too easy, the precursor alone first goes on depositing at 450 °C in rev-vdW-DF2. Only bare C atoms and chains become graphite, so any other fragments can jam the face, and delay that by over 100 K."}]}, {"quantity": "the lowest temperature at which the precursor by itself goes on depositing its metal, or a carbide, nitride, oxide or phosphide of it, in K", "methods_and_checks": ["Our own mean-field simulations of thermal ALD on one face of the film, every 25 °C from 50 to 650 °C, with rate constants from plane-wave DFT: rev-vdW-DF2's structures and vibrations, and each functional's single points. Doses are 10 Pa of the precursor for 2 s and 100 Pa of each co-reactant for 10 s. optB88-vdW is close kin to rev-vdW-DF2, and RPBE has no dispersion, which can give a molecule a false barrier to landing. The model has only the film's own surface and buries free carbon only where a quantity says so, so it can miss the decomposition that ends a real window. It assumes that by-products never return, so that an uphill cycle can run, that a dose of Si or B limits itself, and that just one layer of a compound film can react in a cycle, and mixes freely. It also assumes that H and a co-reactant's own species don't crowd the precursor's, though in DFT's layers they do. Many windows rest on that, so a note gives rev-vdW-DF2's value with shared crowding where it differs. Each cycle has its own list of steps, whose choice can change a carbon-bearing precursor's growth hundreds of times, and decide whether there is any. A full layer can jam, since a step's products need their whole size in it, which can give a false lack of growth. Growth can be very sensitive to those sizes: making one residue 7% smaller cut one cycle's a hundredfold, and giving fragments that differ only in H their own sizes, in place of one, moved some onsets by over 200 K, in several functionals alike. Growth counts as the film's where it's near its composition, the precursor doesn't go on depositing with its residues, and no one foreign solid stays favoured, with over one atom a nm² of its foreign elements on the face, through all the doses (in unlimited growth, the precursor's) of the last cycle, or of most of the last ones where they swing. One usually is after some dose, so a real film may be impure. Growth doesn't count as self-limited where a longer dose of the precursor, or of a co-reactant with Al or Zn, was found to raise the deposit steeply, to several layers. All four functionals put every checked deposition from a halide, a carbonyl or RuO4 too far uphill, by about half of its enthalpy's mean size, so a lack of growth, or etching, may be false even where they agree. This model missed our pass mark against published processes (70% of each outcome right, and temperatures within 50 K, better than guessing their median and 75% in order). So did an earlier version, whose cases guided its changes. It ran at its own doses, on flat faces, and is fitted to no case, but wasn't built blind to any. Growth counted, self-limited or not, at any temperature that the paper tried, unless one foreign solid stayed favoured. The figures are rev-vdW-DF2's. Its new cases are too few for a pass. Of 6 processes that grew the metal, it grew it in 3, but all of those are just old cases with one more dose. In 6 that grew an oxide or a nitride, it grew no metal, but nothing else either. For 7 precursors, its temperatures of decomposition were a mean 219 K from the published ones (42% of the absolute temperature; +162 K with its sign), or 120 K (23%; +40 K) if their carbon can become graphite, against 85 K for guessing their median. Many of the published ones are only upper bounds, and one is disputed. On the old cases, which are no test of the changes, it grew the metal in 19 of the 24 that did (RPBE in 4, and rev-vdW-DF2 in 2 if every adsorbate crowds every other), and wrongly in 3 of the 11 that didn't. It was off by 78 K (16%; +58 K) in 18 lowest reported temperatures of growth, against 47 K for guessing, and by 267 K (50%; +255 K) in 8 of decomposition, or 126 K (24%; +37 K) with graphite, against 86 K. Temperatures outside 50 to 650 °C count as those ends, and without graphite 9 of the 15 precursors didn't decompose below 650 °C. Most of the processes that grew the metal burn the ligands of Ru, Rh or Ir, and none confirms the model's growth from a chloride, or of a silicide or an aluminide. The model also missed our pass mark on published processes for Co, Cu, Ni, Pt, W and four nitrides, with no silicide or aluminide among them. They were listed beforehand, but the model was then changed after runs on closely related cycles, and a few weren't calculated. In rev-vdW-DF2 it grew the metal in 13 of 15 that did (7 if every adsorbate crowds every other, and 4 in RPBE), though two of those were only a Cu precursor's own decomposition. The count stayed at 13 until more of nitrogen's steps were added, which made it 14, but that came after these results had been seen, so the gain is no test. It grew the metal in just 2 of 12 more that had been set aside as poorer tests. It grew a conducting nitride in 2 of 10 that did, and only from 450 °C. Of 28 that gave an oxide, another nitride or nothing, it wrongly grew the conductor in 11 (4 with that crowding), and nothing in 14. With O₂ or O₃ as the only co-reactant, all 12 processes of Co, Cu, Ni and W really gave oxides, but it gave the metal in 7. It was off by a mean 122 K (23% of the absolute temperature; +89 K with its sign) in 11 lowest reported temperatures of growth, most of all on the nitrides, against 79 K for guessing their median. In 11 temperatures of decomposition, many only bounds and none on Cu or Ni, it was off by 264 K (51%; +264 K), or 135 K (26%; +84 K) with graphite, against 66 K. Those figures count as 650 °C the 2 that didn't grow below that, and the 7 that didn't decompose (1 with graphite)."], "members": [{"member": "Ni(CH2CHCH2)2", "note": "With shared crowding, 648 K. Any metal from the precursor by itself grows at this compound face's rates, though it would soon cover the face, so such growth may be false. As the precursor lands, a ligand already lets go of much of its hold on the metal, so its binding includes that, and its first barriers aren't those of the whole molecule. Whether a search finds such a form is partly chance, and can make similar precursors' binding differ by over 2 eV. The precursor's carbon has no sink in the model's main runs, so any that stays shuts the face, and limits the growth by assumption. A lack of deposition by the precursor alone, or a window's upper end, is therefore no sign that it's stable. In the other limit, if its carbon can also become graphite with no barrier, which may be too easy, the precursor alone first goes on depositing at 375 °C in rev-vdW-DF2. Only bare C atoms and chains become graphite, so any other fragments can jam the face, and delay that by over 100 K.", "rev-vdW-DF2": 773.0, "optB88-vdW": 798.0}, {"member": "Ni(CH2CHCH2)Cp", "note": "No temperature can be given in RPBE. Any metal from the precursor by itself grows at this compound face's rates, though it would soon cover the face, so such growth may be false. The precursor's carbon has no sink in the model's main runs, so any that stays shuts the face, and limits the growth by assumption. A lack of deposition by the precursor alone, or a window's upper end, is therefore no sign that it's stable. Only bare C atoms and chains become graphite, so any other fragments can jam the face, and delay that by over 100 K."}, {"member": "Ni(CO)4", "note": "No temperature can be given in RPBE. Perhaps lower in optB88-vdW. With shared crowding, 373 K. Any metal from the precursor by itself grows at this compound face's rates, though it would soon cover the face, so such growth may be false. The precursor's carbon has no sink in the model's main runs, so any that stays shuts the face, and limits the growth by assumption. A lack of deposition by the precursor alone, or a window's upper end, is therefore no sign that it's stable. In the other limit, if its carbon can also become graphite with no barrier, which may be too easy, the precursor alone first goes on depositing at 75 °C in rev-vdW-DF2. Only bare C atoms and chains become graphite, so any other fragments can jam the face, and delay that by over 100 K. In r²SCAN+rVV10 the equations couldn't be integrated at some temperatures up to 400 °C, which count as giving no growth.", "rev-vdW-DF2": 348.0, "r²SCAN+rVV10": 398.0}, {"member": "Ni(EtCp)2", "note": "No temperature can be given in rev-vdW-DF2, r²SCAN+rVV10, optB88-vdW and RPBE. In rev-vdW-DF2, r²SCAN+rVV10 and optB88-vdW it may lie at a temperature above 673 K whose equations couldn't be integrated. With shared crowding, 873 K. The precursor's carbon has no sink in the model's main runs, so any that stays shuts the face, and limits the growth by assumption. A lack of deposition by the precursor alone, or a window's upper end, is therefore no sign that it's stable. In the other limit, if its carbon can also become graphite with no barrier, which may be too easy, the precursor alone first goes on depositing at 400 °C in rev-vdW-DF2. Only bare C atoms and chains become graphite, so any other fragments can jam the face, and delay that by over 100 K. In optB88-vdW and RPBE the equations couldn't be integrated at some temperatures up to 400 °C, which count as giving no growth."}, {"member": "Ni(Me-amd)2", "note": "No temperature can be given in r²SCAN+rVV10 and optB88-vdW. With shared crowding, none. Any metal from the precursor by itself grows at this compound face's rates, though it would soon cover the face, so such growth may be false. As the precursor lands, a ligand already lets go of much of its hold on the metal, so its binding includes that, and its first barriers aren't those of the whole molecule. Whether a search finds such a form is partly chance, and can make similar precursors' binding differ by over 2 eV. The precursor's carbon has no sink in the model's main runs, so any that stays shuts the face, and limits the growth by assumption. A lack of deposition by the precursor alone, or a window's upper end, is therefore no sign that it's stable. In the other limit, if its carbon can also become graphite with no barrier, which may be too easy, the precursor alone first goes on depositing at 100 °C in rev-vdW-DF2. Only bare C atoms and chains become graphite, so any other fragments can jam the face, and delay that by over 100 K. Near or below the simulated amounts of C* and N*, DFT's layers rebuild the face or react, so their saturation is unsure, and a real face may go on reacting.", "rev-vdW-DF2": 373.0, "RPBE": 373.0}, {"member": "Ni(PF3)4", "note": "None up to 923 K in rev-vdW-DF2, r²SCAN+rVV10, optB88-vdW and RPBE. In rev-vdW-DF2, optB88-vdW and RPBE the equations couldn't be integrated at some temperatures up to 400 °C, which count as giving no growth."}, {"member": "Ni(acac)2", "note": "No temperature can be given in rev-vdW-DF2, r²SCAN+rVV10, optB88-vdW and RPBE. In rev-vdW-DF2 and optB88-vdW it may lie at a temperature above 673 K whose equations couldn't be integrated. As the precursor lands, a ligand already lets go of much of its hold on the metal, so its binding includes that, and its first barriers aren't those of the whole molecule. Whether a search finds such a form is partly chance, and can make similar precursors' binding differ by over 2 eV. The precursor's carbon has no sink in the model's main runs, so any that stays shuts the face, and limits the growth by assumption. A lack of deposition by the precursor alone, or a window's upper end, is therefore no sign that it's stable. In the other limit, if its carbon can also become graphite with no barrier, which may be too easy, the precursor alone still stops up to 650 °C in rev-vdW-DF2. Other residues, or fragments that don't reach bare C, can still shut the face, so that is no sign of stability either. In optB88-vdW and RPBE the equations couldn't be integrated at some temperatures up to 400 °C, which count as giving no growth."}, {"member": "Ni(dmap)2", "note": "Any metal from the precursor by itself grows at this compound face's rates, though it would soon cover the face, so such growth may be false. As the precursor lands, a ligand already lets go of much of its hold on the metal, so its binding includes that, and its first barriers aren't those of the whole molecule. Whether a search finds such a form is partly chance, and can make similar precursors' binding differ by over 2 eV. The precursor's carbon has no sink in the model's main runs, so any that stays shuts the face, and limits the growth by assumption. A lack of deposition by the precursor alone, or a window's upper end, is therefore no sign that it's stable. In the other limit, if its carbon can also become graphite with no barrier, which may be too easy, the precursor alone first goes on depositing at 225 °C in rev-vdW-DF2. Only bare C atoms and chains become graphite, so any other fragments can jam the face, and delay that by over 100 K. Near or below the simulated amounts of O*, DFT's layers rebuild the face or react, so their saturation is unsure, and a real face may go on reacting.", "rev-vdW-DF2": 523.0, "r²SCAN+rVV10": 798.0, "optB88-vdW": 673.0, "RPBE": 473.0}, {"member": "Ni(iPr-amd)2", "note": "No temperature can be given in rev-vdW-DF2, r²SCAN+rVV10, optB88-vdW and RPBE. As the precursor lands, a ligand already lets go of much of its hold on the metal, so its binding includes that, and its first barriers aren't those of the whole molecule. Whether a search finds such a form is partly chance, and can make similar precursors' binding differ by over 2 eV. The precursor's carbon has no sink in the model's main runs, so any that stays shuts the face, and limits the growth by assumption. A lack of deposition by the precursor alone, or a window's upper end, is therefore no sign that it's stable. In the other limit, if its carbon can also become graphite with no barrier, which may be too easy, the precursor alone still stops up to 650 °C in rev-vdW-DF2. Other residues, or fragments that don't reach bare C, can still shut the face, so that is no sign of stability either. In RPBE the equations couldn't be integrated at some temperatures up to 400 °C, which count as giving no growth."}, {"member": "Ni(iPr-dad)2", "note": "No temperature can be given in rev-vdW-DF2, r²SCAN+rVV10, optB88-vdW and RPBE. As the precursor lands, a ligand already lets go of much of its hold on the metal, so its binding includes that, and its first barriers aren't those of the whole molecule. Whether a search finds such a form is partly chance, and can make similar precursors' binding differ by over 2 eV. The precursor's carbon has no sink in the model's main runs, so any that stays shuts the face, and limits the growth by assumption. A lack of deposition by the precursor alone, or a window's upper end, is therefore no sign that it's stable. In the other limit, if its carbon can also become graphite with no barrier, which may be too easy, the precursor alone still stops up to 650 °C in rev-vdW-DF2. Other residues, or fragments that don't reach bare C, can still shut the face, so that is no sign of stability either. In RPBE the equations couldn't be integrated at some temperatures up to 400 °C, which count as giving no growth."}, {"member": "Ni(tmeda)Cl2", "note": "No temperature can be given in rev-vdW-DF2, r²SCAN+rVV10, optB88-vdW and RPBE. As the precursor lands, a ligand already lets go of much of its hold on the metal, so its binding includes that, and its first barriers aren't those of the whole molecule. Whether a search finds such a form is partly chance, and can make similar precursors' binding differ by over 2 eV. The precursor's carbon has no sink in the model's main runs, so any that stays shuts the face, and limits the growth by assumption. A lack of deposition by the precursor alone, or a window's upper end, is therefore no sign that it's stable. In the other limit, if its carbon can also become graphite with no barrier, which may be too easy, the precursor alone still stops up to 650 °C in rev-vdW-DF2. Other residues, or fragments that don't reach bare C, can still shut the face, so that is no sign of stability either. Each functional takes free Ni(tmeda)Cl2 at its own lowest spin, with 0 unpaired electrons in rev-vdW-DF2, but 2 in r²SCAN+rVV10 and 2 in RPBE. On the face they all began from rev-vdW-DF2's spin, so one that favours another may bind it too weakly, by up to several tenths of an eV."}, {"member": "NiCl2", "note": "For this halide the functionals may err downhill. rev-vdW-DF2's enthalpy of NiCl2(g) → Ni(s) + Cl2(g) at 25 °C is 0.29 eV, 63% under CCSD(T)'s 0.78 (which uses the metal's measured sublimation), and optB88-vdW's is near it. So their growth, above all by the precursor alone, may be false or begin too cold. Any metal from the precursor by itself grows at this compound face's rates, though it would soon cover the face, so such growth may be false. In rev-vdW-DF2 NiCl2's dose is over 10,000 times its vapour pressure at 50 to 275 °C, so it would probably just condense there. The model doesn't let it, so any growth there may be false.", "rev-vdW-DF2": 473.0, "r²SCAN+rVV10": 923.0, "optB88-vdW": 573.0, "RPBE": 898.0}, {"member": "NiCp(NO)", "note": "No temperature can be given in rev-vdW-DF2, r²SCAN+rVV10 and optB88-vdW. Any metal from the precursor by itself grows at this compound face's rates, though it would soon cover the face, so such growth may be false. The precursor's carbon has no sink in the model's main runs, so any that stays shuts the face, and limits the growth by assumption. A lack of deposition by the precursor alone, or a window's upper end, is therefore no sign that it's stable. In the other limit, if its carbon can also become graphite with no barrier, which may be too easy, the precursor alone still stops up to 650 °C in rev-vdW-DF2. Other residues, or fragments that don't reach bare C, can still shut the face, so that is no sign of stability either.", "RPBE": 923.0}, {"member": "NiCp2", "note": "No temperature can be given in rev-vdW-DF2, r²SCAN+rVV10, optB88-vdW and RPBE. The precursor's carbon has no sink in the model's main runs, so any that stays shuts the face, and limits the growth by assumption. A lack of deposition by the precursor alone, or a window's upper end, is therefore no sign that it's stable. In the other limit, if its carbon can also become graphite with no barrier, which may be too easy, the precursor alone first goes on depositing at 450 °C in rev-vdW-DF2. Only bare C atoms and chains become graphite, so any other fragments can jam the face, and delay that by over 100 K."}]}, {"quantity": "the lowest temperature at which one dose of the precursor by itself leaves a C atom a nm² in broken ligands, in K", "methods_and_checks": ["Our own mean-field simulations of thermal ALD on one face of the film, every 25 °C from 50 to 650 °C, with rate constants from plane-wave DFT: rev-vdW-DF2's structures and vibrations, and each functional's single points. Doses are 10 Pa of the precursor for 2 s and 100 Pa of each co-reactant for 10 s. optB88-vdW is close kin to rev-vdW-DF2, and RPBE has no dispersion, which can give a molecule a false barrier to landing. The model has only the film's own surface and buries free carbon only where a quantity says so, so it can miss the decomposition that ends a real window. It assumes that by-products never return, so that an uphill cycle can run, that a dose of Si or B limits itself, and that just one layer of a compound film can react in a cycle, and mixes freely. It also assumes that H and a co-reactant's own species don't crowd the precursor's, though in DFT's layers they do. Many windows rest on that, so a note gives rev-vdW-DF2's value with shared crowding where it differs. Each cycle has its own list of steps, whose choice can change a carbon-bearing precursor's growth hundreds of times, and decide whether there is any. A full layer can jam, since a step's products need their whole size in it, which can give a false lack of growth. Growth can be very sensitive to those sizes: making one residue 7% smaller cut one cycle's a hundredfold, and giving fragments that differ only in H their own sizes, in place of one, moved some onsets by over 200 K, in several functionals alike. Growth counts as the film's where it's near its composition, the precursor doesn't go on depositing with its residues, and no one foreign solid stays favoured, with over one atom a nm² of its foreign elements on the face, through all the doses (in unlimited growth, the precursor's) of the last cycle, or of most of the last ones where they swing. One usually is after some dose, so a real film may be impure. Growth doesn't count as self-limited where a longer dose of the precursor, or of a co-reactant with Al or Zn, was found to raise the deposit steeply, to several layers. All four functionals put every checked deposition from a halide, a carbonyl or RuO4 too far uphill, by about half of its enthalpy's mean size, so a lack of growth, or etching, may be false even where they agree. This model missed our pass mark against published processes (70% of each outcome right, and temperatures within 50 K, better than guessing their median and 75% in order). So did an earlier version, whose cases guided its changes. It ran at its own doses, on flat faces, and is fitted to no case, but wasn't built blind to any. Growth counted, self-limited or not, at any temperature that the paper tried, unless one foreign solid stayed favoured. The figures are rev-vdW-DF2's. Its new cases are too few for a pass. Of 6 processes that grew the metal, it grew it in 3, but all of those are just old cases with one more dose. In 6 that grew an oxide or a nitride, it grew no metal, but nothing else either. For 7 precursors, its temperatures of decomposition were a mean 219 K from the published ones (42% of the absolute temperature; +162 K with its sign), or 120 K (23%; +40 K) if their carbon can become graphite, against 85 K for guessing their median. Many of the published ones are only upper bounds, and one is disputed. On the old cases, which are no test of the changes, it grew the metal in 19 of the 24 that did (RPBE in 4, and rev-vdW-DF2 in 2 if every adsorbate crowds every other), and wrongly in 3 of the 11 that didn't. It was off by 78 K (16%; +58 K) in 18 lowest reported temperatures of growth, against 47 K for guessing, and by 267 K (50%; +255 K) in 8 of decomposition, or 126 K (24%; +37 K) with graphite, against 86 K. Temperatures outside 50 to 650 °C count as those ends, and without graphite 9 of the 15 precursors didn't decompose below 650 °C. Most of the processes that grew the metal burn the ligands of Ru, Rh or Ir, and none confirms the model's growth from a chloride, or of a silicide or an aluminide. The model also missed our pass mark on published processes for Co, Cu, Ni, Pt, W and four nitrides, with no silicide or aluminide among them. They were listed beforehand, but the model was then changed after runs on closely related cycles, and a few weren't calculated. In rev-vdW-DF2 it grew the metal in 13 of 15 that did (7 if every adsorbate crowds every other, and 4 in RPBE), though two of those were only a Cu precursor's own decomposition. The count stayed at 13 until more of nitrogen's steps were added, which made it 14, but that came after these results had been seen, so the gain is no test. It grew the metal in just 2 of 12 more that had been set aside as poorer tests. It grew a conducting nitride in 2 of 10 that did, and only from 450 °C. Of 28 that gave an oxide, another nitride or nothing, it wrongly grew the conductor in 11 (4 with that crowding), and nothing in 14. With O₂ or O₃ as the only co-reactant, all 12 processes of Co, Cu, Ni and W really gave oxides, but it gave the metal in 7. It was off by a mean 122 K (23% of the absolute temperature; +89 K with its sign) in 11 lowest reported temperatures of growth, most of all on the nitrides, against 79 K for guessing their median. In 11 temperatures of decomposition, many only bounds and none on Cu or Ni, it was off by 264 K (51%; +264 K), or 135 K (26%; +84 K) with graphite, against 66 K. Those figures count as 650 °C the 2 that didn't grow below that, and the 7 that didn't decompose (1 with graphite)."], "members": [{"member": "Ni(CH2CHCH2)2", "note": "Perhaps lower in rev-vdW-DF2, r²SCAN+rVV10 and optB88-vdW. Any metal from the precursor by itself grows at this compound face's rates, though it would soon cover the face, so such growth may be false. As the precursor lands, a ligand already lets go of much of its hold on the metal, so its binding includes that, and its first barriers aren't those of the whole molecule. Whether a search finds such a form is partly chance, and can make similar precursors' binding differ by over 2 eV. The precursor's carbon has no sink in the model's main runs, so any that stays shuts the face, and limits the growth by assumption. A lack of deposition by the precursor alone, or a window's upper end, is therefore no sign that it's stable. In the other limit, if its carbon can also become graphite with no barrier, which may be too easy, the precursor alone first goes on depositing at 375 °C in rev-vdW-DF2. Only bare C atoms and chains become graphite, so any other fragments can jam the face, and delay that by over 100 K.", "RPBE": 373.0}, {"member": "Ni(CH2CHCH2)Cp", "note": "Perhaps lower in rev-vdW-DF2, r²SCAN+rVV10, optB88-vdW and RPBE. Any metal from the precursor by itself grows at this compound face's rates, though it would soon cover the face, so such growth may be false. The precursor's carbon has no sink in the model's main runs, so any that stays shuts the face, and limits the growth by assumption. A lack of deposition by the precursor alone, or a window's upper end, is therefore no sign that it's stable. Only bare C atoms and chains become graphite, so any other fragments can jam the face, and delay that by over 100 K."}, {"member": "Ni(CO)4", "note": "None up to 923 K in RPBE. Any metal from the precursor by itself grows at this compound face's rates, though it would soon cover the face, so such growth may be false. The precursor's carbon has no sink in the model's main runs, so any that stays shuts the face, and limits the growth by assumption. A lack of deposition by the precursor alone, or a window's upper end, is therefore no sign that it's stable. In the other limit, if its carbon can also become graphite with no barrier, which may be too easy, the precursor alone first goes on depositing at 75 °C in rev-vdW-DF2. Only bare C atoms and chains become graphite, so any other fragments can jam the face, and delay that by over 100 K. In r²SCAN+rVV10 the equations couldn't be integrated at some temperatures up to 400 °C, which count as giving no growth.", "rev-vdW-DF2": 398.0, "r²SCAN+rVV10": 473.0, "optB88-vdW": 348.0}, {"member": "Ni(EtCp)2", "note": "None up to 923 K in RPBE. Perhaps lower in rev-vdW-DF2 and optB88-vdW. The precursor's carbon has no sink in the model's main runs, so any that stays shuts the face, and limits the growth by assumption. A lack of deposition by the precursor alone, or a window's upper end, is therefore no sign that it's stable. In the other limit, if its carbon can also become graphite with no barrier, which may be too easy, the precursor alone first goes on depositing at 400 °C in rev-vdW-DF2. Only bare C atoms and chains become graphite, so any other fragments can jam the face, and delay that by over 100 K. In optB88-vdW and RPBE the equations couldn't be integrated at some temperatures up to 400 °C, which count as giving no growth.", "r²SCAN+rVV10": 348.0}, {"member": "Ni(Me-amd)2", "note": "Perhaps lower in rev-vdW-DF2, r²SCAN+rVV10, optB88-vdW and RPBE. Any metal from the precursor by itself grows at this compound face's rates, though it would soon cover the face, so such growth may be false. As the precursor lands, a ligand already lets go of much of its hold on the metal, so its binding includes that, and its first barriers aren't those of the whole molecule. Whether a search finds such a form is partly chance, and can make similar precursors' binding differ by over 2 eV. The precursor's carbon has no sink in the model's main runs, so any that stays shuts the face, and limits the growth by assumption. A lack of deposition by the precursor alone, or a window's upper end, is therefore no sign that it's stable. In the other limit, if its carbon can also become graphite with no barrier, which may be too easy, the precursor alone first goes on depositing at 100 °C in rev-vdW-DF2. Only bare C atoms and chains become graphite, so any other fragments can jam the face, and delay that by over 100 K. Near or below the simulated amounts of C* and N*, DFT's layers rebuild the face or react, so their saturation is unsure, and a real face may go on reacting."}, {"member": "Ni(acac)2", "note": "Perhaps lower in rev-vdW-DF2, r²SCAN+rVV10, optB88-vdW and RPBE. As the precursor lands, a ligand already lets go of much of its hold on the metal, so its binding includes that, and its first barriers aren't those of the whole molecule. Whether a search finds such a form is partly chance, and can make similar precursors' binding differ by over 2 eV. The precursor's carbon has no sink in the model's main runs, so any that stays shuts the face, and limits the growth by assumption. A lack of deposition by the precursor alone, or a window's upper end, is therefore no sign that it's stable. In the other limit, if its carbon can also become graphite with no barrier, which may be too easy, the precursor alone still stops up to 650 °C in rev-vdW-DF2. Other residues, or fragments that don't reach bare C, can still shut the face, so that is no sign of stability either. In optB88-vdW and RPBE the equations couldn't be integrated at some temperatures up to 400 °C, which count as giving no growth."}, {"member": "Ni(dmap)2", "note": "None up to 923 K in RPBE. Any metal from the precursor by itself grows at this compound face's rates, though it would soon cover the face, so such growth may be false. As the precursor lands, a ligand already lets go of much of its hold on the metal, so its binding includes that, and its first barriers aren't those of the whole molecule. Whether a search finds such a form is partly chance, and can make similar precursors' binding differ by over 2 eV. The precursor's carbon has no sink in the model's main runs, so any that stays shuts the face, and limits the growth by assumption. A lack of deposition by the precursor alone, or a window's upper end, is therefore no sign that it's stable. In the other limit, if its carbon can also become graphite with no barrier, which may be too easy, the precursor alone first goes on depositing at 225 °C in rev-vdW-DF2. Only bare C atoms and chains become graphite, so any other fragments can jam the face, and delay that by over 100 K. Near or below the simulated amounts of O*, DFT's layers rebuild the face or react, so their saturation is unsure, and a real face may go on reacting.", "rev-vdW-DF2": 473.0, "r²SCAN+rVV10": 473.0, "optB88-vdW": 473.0}, {"member": "Ni(iPr-amd)2", "note": "Perhaps lower in optB88-vdW and RPBE. As the precursor lands, a ligand already lets go of much of its hold on the metal, so its binding includes that, and its first barriers aren't those of the whole molecule. Whether a search finds such a form is partly chance, and can make similar precursors' binding differ by over 2 eV. The precursor's carbon has no sink in the model's main runs, so any that stays shuts the face, and limits the growth by assumption. A lack of deposition by the precursor alone, or a window's upper end, is therefore no sign that it's stable. In the other limit, if its carbon can also become graphite with no barrier, which may be too easy, the precursor alone still stops up to 650 °C in rev-vdW-DF2. Other residues, or fragments that don't reach bare C, can still shut the face, so that is no sign of stability either. In RPBE the equations couldn't be integrated at some temperatures up to 400 °C, which count as giving no growth.", "rev-vdW-DF2": 348.0, "r²SCAN+rVV10": 398.0}, {"member": "Ni(iPr-dad)2", "note": "None up to 923 K in RPBE. Perhaps lower in optB88-vdW. As the precursor lands, a ligand already lets go of much of its hold on the metal, so its binding includes that, and its first barriers aren't those of the whole molecule. Whether a search finds such a form is partly chance, and can make similar precursors' binding differ by over 2 eV. The precursor's carbon has no sink in the model's main runs, so any that stays shuts the face, and limits the growth by assumption. A lack of deposition by the precursor alone, or a window's upper end, is therefore no sign that it's stable. In the other limit, if its carbon can also become graphite with no barrier, which may be too easy, the precursor alone still stops up to 650 °C in rev-vdW-DF2. Other residues, or fragments that don't reach bare C, can still shut the face, so that is no sign of stability either. In RPBE the equations couldn't be integrated at some temperatures up to 400 °C, which count as giving no growth.", "rev-vdW-DF2": 348.0, "r²SCAN+rVV10": 348.0}, {"member": "Ni(tmeda)Cl2", "note": "None up to 923 K in rev-vdW-DF2, r²SCAN+rVV10, optB88-vdW and RPBE. As the precursor lands, a ligand already lets go of much of its hold on the metal, so its binding includes that, and its first barriers aren't those of the whole molecule. Whether a search finds such a form is partly chance, and can make similar precursors' binding differ by over 2 eV. The precursor's carbon has no sink in the model's main runs, so any that stays shuts the face, and limits the growth by assumption. A lack of deposition by the precursor alone, or a window's upper end, is therefore no sign that it's stable. In the other limit, if its carbon can also become graphite with no barrier, which may be too easy, the precursor alone still stops up to 650 °C in rev-vdW-DF2. Other residues, or fragments that don't reach bare C, can still shut the face, so that is no sign of stability either. Each functional takes free Ni(tmeda)Cl2 at its own lowest spin, with 0 unpaired electrons in rev-vdW-DF2, but 2 in r²SCAN+rVV10 and 2 in RPBE. On the face they all began from rev-vdW-DF2's spin, so one that favours another may bind it too weakly, by up to several tenths of an eV."}, {"member": "NiCp(NO)", "note": "Any metal from the precursor by itself grows at this compound face's rates, though it would soon cover the face, so such growth may be false. The precursor's carbon has no sink in the model's main runs, so any that stays shuts the face, and limits the growth by assumption. A lack of deposition by the precursor alone, or a window's upper end, is therefore no sign that it's stable. In the other limit, if its carbon can also become graphite with no barrier, which may be too easy, the precursor alone still stops up to 650 °C in rev-vdW-DF2. Other residues, or fragments that don't reach bare C, can still shut the face, so that is no sign of stability either.", "r²SCAN+rVV10": 548.0, "optB88-vdW": 523.0, "RPBE": 548.0}, {"member": "NiCp2", "note": "None up to 923 K in RPBE. The precursor's carbon has no sink in the model's main runs, so any that stays shuts the face, and limits the growth by assumption. A lack of deposition by the precursor alone, or a window's upper end, is therefore no sign that it's stable. In the other limit, if its carbon can also become graphite with no barrier, which may be too easy, the precursor alone first goes on depositing at 450 °C in rev-vdW-DF2. Only bare C atoms and chains become graphite, so any other fragments can jam the face, and delay that by over 100 K."}]}, {"quantity": "the lowest temperature at which the precursor by itself goes on depositing if its carbon can also become graphite with no barrier, in K", "methods_and_checks": ["Our own mean-field simulations of thermal ALD on one face of the film, every 25 °C from 50 to 650 °C, with rate constants from plane-wave DFT: rev-vdW-DF2's structures and vibrations, and each functional's single points. Doses are 10 Pa of the precursor for 2 s and 100 Pa of each co-reactant for 10 s. optB88-vdW is close kin to rev-vdW-DF2, and RPBE has no dispersion, which can give a molecule a false barrier to landing. The model has only the film's own surface and buries free carbon only where a quantity says so, so it can miss the decomposition that ends a real window. It assumes that by-products never return, so that an uphill cycle can run, that a dose of Si or B limits itself, and that just one layer of a compound film can react in a cycle, and mixes freely. It also assumes that H and a co-reactant's own species don't crowd the precursor's, though in DFT's layers they do. Many windows rest on that, so a note gives rev-vdW-DF2's value with shared crowding where it differs. Each cycle has its own list of steps, whose choice can change a carbon-bearing precursor's growth hundreds of times, and decide whether there is any. A full layer can jam, since a step's products need their whole size in it, which can give a false lack of growth. Growth can be very sensitive to those sizes: making one residue 7% smaller cut one cycle's a hundredfold, and giving fragments that differ only in H their own sizes, in place of one, moved some onsets by over 200 K, in several functionals alike. Growth counts as the film's where it's near its composition, the precursor doesn't go on depositing with its residues, and no one foreign solid stays favoured, with over one atom a nm² of its foreign elements on the face, through all the doses (in unlimited growth, the precursor's) of the last cycle, or of most of the last ones where they swing. One usually is after some dose, so a real film may be impure. Growth doesn't count as self-limited where a longer dose of the precursor, or of a co-reactant with Al or Zn, was found to raise the deposit steeply, to several layers. All four functionals put every checked deposition from a halide, a carbonyl or RuO4 too far uphill, by about half of its enthalpy's mean size, so a lack of growth, or etching, may be false even where they agree. This model missed our pass mark against published processes (70% of each outcome right, and temperatures within 50 K, better than guessing their median and 75% in order). So did an earlier version, whose cases guided its changes. It ran at its own doses, on flat faces, and is fitted to no case, but wasn't built blind to any. Growth counted, self-limited or not, at any temperature that the paper tried, unless one foreign solid stayed favoured. The figures are rev-vdW-DF2's. Its new cases are too few for a pass. Of 6 processes that grew the metal, it grew it in 3, but all of those are just old cases with one more dose. In 6 that grew an oxide or a nitride, it grew no metal, but nothing else either. For 7 precursors, its temperatures of decomposition were a mean 219 K from the published ones (42% of the absolute temperature; +162 K with its sign), or 120 K (23%; +40 K) if their carbon can become graphite, against 85 K for guessing their median. Many of the published ones are only upper bounds, and one is disputed. On the old cases, which are no test of the changes, it grew the metal in 19 of the 24 that did (RPBE in 4, and rev-vdW-DF2 in 2 if every adsorbate crowds every other), and wrongly in 3 of the 11 that didn't. It was off by 78 K (16%; +58 K) in 18 lowest reported temperatures of growth, against 47 K for guessing, and by 267 K (50%; +255 K) in 8 of decomposition, or 126 K (24%; +37 K) with graphite, against 86 K. Temperatures outside 50 to 650 °C count as those ends, and without graphite 9 of the 15 precursors didn't decompose below 650 °C. Most of the processes that grew the metal burn the ligands of Ru, Rh or Ir, and none confirms the model's growth from a chloride, or of a silicide or an aluminide. The model also missed our pass mark on published processes for Co, Cu, Ni, Pt, W and four nitrides, with no silicide or aluminide among them. They were listed beforehand, but the model was then changed after runs on closely related cycles, and a few weren't calculated. In rev-vdW-DF2 it grew the metal in 13 of 15 that did (7 if every adsorbate crowds every other, and 4 in RPBE), though two of those were only a Cu precursor's own decomposition. The count stayed at 13 until more of nitrogen's steps were added, which made it 14, but that came after these results had been seen, so the gain is no test. It grew the metal in just 2 of 12 more that had been set aside as poorer tests. It grew a conducting nitride in 2 of 10 that did, and only from 450 °C. Of 28 that gave an oxide, another nitride or nothing, it wrongly grew the conductor in 11 (4 with that crowding), and nothing in 14. With O₂ or O₃ as the only co-reactant, all 12 processes of Co, Cu, Ni and W really gave oxides, but it gave the metal in 7. It was off by a mean 122 K (23% of the absolute temperature; +89 K with its sign) in 11 lowest reported temperatures of growth, most of all on the nitrides, against 79 K for guessing their median. In 11 temperatures of decomposition, many only bounds and none on Cu or Ni, it was off by 264 K (51%; +264 K), or 135 K (26%; +84 K) with graphite, against 66 K. Those figures count as 650 °C the 2 that didn't grow below that, and the 7 that didn't decompose (1 with graphite)."], "members": [{"member": "Ni(CH2CHCH2)2", "note": "Any metal from the precursor by itself grows at this compound face's rates, though it would soon cover the face, so such growth may be false. As the precursor lands, a ligand already lets go of much of its hold on the metal, so its binding includes that, and its first barriers aren't those of the whole molecule. Whether a search finds such a form is partly chance, and can make similar precursors' binding differ by over 2 eV. The precursor's carbon has no sink in the model's main runs, so any that stays shuts the face, and limits the growth by assumption. A lack of deposition by the precursor alone, or a window's upper end, is therefore no sign that it's stable. In the other limit, if its carbon can also become graphite with no barrier, which may be too easy, the precursor alone first goes on depositing at 375 °C in rev-vdW-DF2. Only bare C atoms and chains become graphite, so any other fragments can jam the face, and delay that by over 100 K.", "rev-vdW-DF2": 648.0, "r²SCAN+rVV10": 698.0, "optB88-vdW": 673.0, "RPBE": 673.0}, {"member": "Ni(CH2CHCH2)Cp", "note": "With shared crowding, 798 K. Any metal from the precursor by itself grows at this compound face's rates, though it would soon cover the face, so such growth may be false. The precursor's carbon has no sink in the model's main runs, so any that stays shuts the face, and limits the growth by assumption. A lack of deposition by the precursor alone, or a window's upper end, is therefore no sign that it's stable. Only bare C atoms and chains become graphite, so any other fragments can jam the face, and delay that by over 100 K."}, {"member": "Ni(CO)4", "note": "No temperature can be given in RPBE. Perhaps lower in optB88-vdW. With shared crowding, 373 K. Any metal from the precursor by itself grows at this compound face's rates, though it would soon cover the face, so such growth may be false. The precursor's carbon has no sink in the model's main runs, so any that stays shuts the face, and limits the growth by assumption. A lack of deposition by the precursor alone, or a window's upper end, is therefore no sign that it's stable. In the other limit, if its carbon can also become graphite with no barrier, which may be too easy, the precursor alone first goes on depositing at 75 °C in rev-vdW-DF2. Only bare C atoms and chains become graphite, so any other fragments can jam the face, and delay that by over 100 K. In r²SCAN+rVV10 the equations couldn't be integrated at some temperatures up to 400 °C, which count as giving no growth.", "rev-vdW-DF2": 348.0, "r²SCAN+rVV10": 423.0}, {"member": "Ni(EtCp)2", "note": "No temperature can be given in RPBE. In optB88-vdW it may lie at a temperature above 673 K whose equations couldn't be integrated. With shared crowding, none. The precursor's carbon has no sink in the model's main runs, so any that stays shuts the face, and limits the growth by assumption. A lack of deposition by the precursor alone, or a window's upper end, is therefore no sign that it's stable. In the other limit, if its carbon can also become graphite with no barrier, which may be too easy, the precursor alone first goes on depositing at 400 °C in rev-vdW-DF2. Only bare C atoms and chains become graphite, so any other fragments can jam the face, and delay that by over 100 K. In optB88-vdW and RPBE the equations couldn't be integrated at some temperatures up to 400 °C, which count as giving no growth.", "rev-vdW-DF2": 673.0, "r²SCAN+rVV10": 723.0, "optB88-vdW": 723.0}, {"member": "Ni(Me-amd)2", "note": "No temperature can be given in r²SCAN+rVV10 and optB88-vdW. With shared crowding, none. Any metal from the precursor by itself grows at this compound face's rates, though it would soon cover the face, so such growth may be false. As the precursor lands, a ligand already lets go of much of its hold on the metal, so its binding includes that, and its first barriers aren't those of the whole molecule. Whether a search finds such a form is partly chance, and can make similar precursors' binding differ by over 2 eV. The precursor's carbon has no sink in the model's main runs, so any that stays shuts the face, and limits the growth by assumption. A lack of deposition by the precursor alone, or a window's upper end, is therefore no sign that it's stable. In the other limit, if its carbon can also become graphite with no barrier, which may be too easy, the precursor alone first goes on depositing at 100 °C in rev-vdW-DF2. Only bare C atoms and chains become graphite, so any other fragments can jam the face, and delay that by over 100 K. Near or below the simulated amounts of C* and N*, DFT's layers rebuild the face or react, so their saturation is unsure, and a real face may go on reacting.", "rev-vdW-DF2": 373.0, "RPBE": 373.0}, {"member": "Ni(acac)2", "note": "No temperature can be given in rev-vdW-DF2, r²SCAN+rVV10, optB88-vdW and RPBE. In rev-vdW-DF2 and optB88-vdW it may lie at a temperature above 673 K whose equations couldn't be integrated. As the precursor lands, a ligand already lets go of much of its hold on the metal, so its binding includes that, and its first barriers aren't those of the whole molecule. Whether a search finds such a form is partly chance, and can make similar precursors' binding differ by over 2 eV. The precursor's carbon has no sink in the model's main runs, so any that stays shuts the face, and limits the growth by assumption. A lack of deposition by the precursor alone, or a window's upper end, is therefore no sign that it's stable. In the other limit, if its carbon can also become graphite with no barrier, which may be too easy, the precursor alone still stops up to 650 °C in rev-vdW-DF2. Other residues, or fragments that don't reach bare C, can still shut the face, so that is no sign of stability either. In optB88-vdW and RPBE the equations couldn't be integrated at some temperatures up to 400 °C, which count as giving no growth."}, {"member": "Ni(dmap)2", "note": "With shared crowding, 523 K. Any metal from the precursor by itself grows at this compound face's rates, though it would soon cover the face, so such growth may be false. As the precursor lands, a ligand already lets go of much of its hold on the metal, so its binding includes that, and its first barriers aren't those of the whole molecule. Whether a search finds such a form is partly chance, and can make similar precursors' binding differ by over 2 eV. The precursor's carbon has no sink in the model's main runs, so any that stays shuts the face, and limits the growth by assumption. A lack of deposition by the precursor alone, or a window's upper end, is therefore no sign that it's stable. In the other limit, if its carbon can also become graphite with no barrier, which may be too easy, the precursor alone first goes on depositing at 225 °C in rev-vdW-DF2. Only bare C atoms and chains become graphite, so any other fragments can jam the face, and delay that by over 100 K. Near or below the simulated amounts of O*, DFT's layers rebuild the face or react, so their saturation is unsure, and a real face may go on reacting.", "r²SCAN+rVV10": 523.0, "RPBE": 473.0}, {"member": "Ni(iPr-amd)2", "note": "No temperature can be given in rev-vdW-DF2, r²SCAN+rVV10, optB88-vdW and RPBE. As the precursor lands, a ligand already lets go of much of its hold on the metal, so its binding includes that, and its first barriers aren't those of the whole molecule. Whether a search finds such a form is partly chance, and can make similar precursors' binding differ by over 2 eV. The precursor's carbon has no sink in the model's main runs, so any that stays shuts the face, and limits the growth by assumption. A lack of deposition by the precursor alone, or a window's upper end, is therefore no sign that it's stable. In the other limit, if its carbon can also become graphite with no barrier, which may be too easy, the precursor alone still stops up to 650 °C in rev-vdW-DF2. Other residues, or fragments that don't reach bare C, can still shut the face, so that is no sign of stability either. In RPBE the equations couldn't be integrated at some temperatures up to 400 °C, which count as giving no growth."}, {"member": "Ni(iPr-dad)2", "note": "No temperature can be given in rev-vdW-DF2, r²SCAN+rVV10, optB88-vdW and RPBE. As the precursor lands, a ligand already lets go of much of its hold on the metal, so its binding includes that, and its first barriers aren't those of the whole molecule. Whether a search finds such a form is partly chance, and can make similar precursors' binding differ by over 2 eV. The precursor's carbon has no sink in the model's main runs, so any that stays shuts the face, and limits the growth by assumption. A lack of deposition by the precursor alone, or a window's upper end, is therefore no sign that it's stable. In the other limit, if its carbon can also become graphite with no barrier, which may be too easy, the precursor alone still stops up to 650 °C in rev-vdW-DF2. Other residues, or fragments that don't reach bare C, can still shut the face, so that is no sign of stability either. In RPBE the equations couldn't be integrated at some temperatures up to 400 °C, which count as giving no growth."}, {"member": "Ni(tmeda)Cl2", "note": "No temperature can be given in rev-vdW-DF2, r²SCAN+rVV10, optB88-vdW and RPBE. As the precursor lands, a ligand already lets go of much of its hold on the metal, so its binding includes that, and its first barriers aren't those of the whole molecule. Whether a search finds such a form is partly chance, and can make similar precursors' binding differ by over 2 eV. The precursor's carbon has no sink in the model's main runs, so any that stays shuts the face, and limits the growth by assumption. A lack of deposition by the precursor alone, or a window's upper end, is therefore no sign that it's stable. In the other limit, if its carbon can also become graphite with no barrier, which may be too easy, the precursor alone still stops up to 650 °C in rev-vdW-DF2. Other residues, or fragments that don't reach bare C, can still shut the face, so that is no sign of stability either. Each functional takes free Ni(tmeda)Cl2 at its own lowest spin, with 0 unpaired electrons in rev-vdW-DF2, but 2 in r²SCAN+rVV10 and 2 in RPBE. On the face they all began from rev-vdW-DF2's spin, so one that favours another may bind it too weakly, by up to several tenths of an eV."}, {"member": "NiCp(NO)", "note": "No temperature can be given in rev-vdW-DF2, r²SCAN+rVV10, optB88-vdW and RPBE. Any metal from the precursor by itself grows at this compound face's rates, though it would soon cover the face, so such growth may be false. The precursor's carbon has no sink in the model's main runs, so any that stays shuts the face, and limits the growth by assumption. A lack of deposition by the precursor alone, or a window's upper end, is therefore no sign that it's stable. In the other limit, if its carbon can also become graphite with no barrier, which may be too easy, the precursor alone still stops up to 650 °C in rev-vdW-DF2. Other residues, or fragments that don't reach bare C, can still shut the face, so that is no sign of stability either."}, {"member": "NiCp2", "note": "No temperature can be given in RPBE. With shared crowding, 773 K. The precursor's carbon has no sink in the model's main runs, so any that stays shuts the face, and limits the growth by assumption. A lack of deposition by the precursor alone, or a window's upper end, is therefore no sign that it's stable. In the other limit, if its carbon can also become graphite with no barrier, which may be too easy, the precursor alone first goes on depositing at 450 °C in rev-vdW-DF2. Only bare C atoms and chains become graphite, so any other fragments can jam the face, and delay that by over 100 K.", "rev-vdW-DF2": 723.0, "optB88-vdW": 698.0}]}, {"quantity": "the width of the film's window of self-limited growth up to 400 °C, in K (25 for each temperature in it)", "methods_and_checks": ["Our own mean-field simulations of thermal ALD on one face of the film, every 25 °C from 50 to 650 °C, with rate constants from plane-wave DFT: rev-vdW-DF2's structures and vibrations, and each functional's single points. Doses are 10 Pa of the precursor for 2 s and 100 Pa of each co-reactant for 10 s. optB88-vdW is close kin to rev-vdW-DF2, and RPBE has no dispersion, which can give a molecule a false barrier to landing. The model has only the film's own surface and buries free carbon only where a quantity says so, so it can miss the decomposition that ends a real window. It assumes that by-products never return, so that an uphill cycle can run, that a dose of Si or B limits itself, and that just one layer of a compound film can react in a cycle, and mixes freely. It also assumes that H and a co-reactant's own species don't crowd the precursor's, though in DFT's layers they do. Many windows rest on that, so a note gives rev-vdW-DF2's value with shared crowding where it differs. Each cycle has its own list of steps, whose choice can change a carbon-bearing precursor's growth hundreds of times, and decide whether there is any. A full layer can jam, since a step's products need their whole size in it, which can give a false lack of growth. Growth can be very sensitive to those sizes: making one residue 7% smaller cut one cycle's a hundredfold, and giving fragments that differ only in H their own sizes, in place of one, moved some onsets by over 200 K, in several functionals alike. Growth counts as the film's where it's near its composition, the precursor doesn't go on depositing with its residues, and no one foreign solid stays favoured, with over one atom a nm² of its foreign elements on the face, through all the doses (in unlimited growth, the precursor's) of the last cycle, or of most of the last ones where they swing. One usually is after some dose, so a real film may be impure. Growth doesn't count as self-limited where a longer dose of the precursor, or of a co-reactant with Al or Zn, was found to raise the deposit steeply, to several layers. All four functionals put every checked deposition from a halide, a carbonyl or RuO4 too far uphill, by about half of its enthalpy's mean size, so a lack of growth, or etching, may be false even where they agree. This model missed our pass mark against published processes (70% of each outcome right, and temperatures within 50 K, better than guessing their median and 75% in order). So did an earlier version, whose cases guided its changes. It ran at its own doses, on flat faces, and is fitted to no case, but wasn't built blind to any. Growth counted, self-limited or not, at any temperature that the paper tried, unless one foreign solid stayed favoured. The figures are rev-vdW-DF2's. Its new cases are too few for a pass. Of 6 processes that grew the metal, it grew it in 3, but all of those are just old cases with one more dose. In 6 that grew an oxide or a nitride, it grew no metal, but nothing else either. For 7 precursors, its temperatures of decomposition were a mean 219 K from the published ones (42% of the absolute temperature; +162 K with its sign), or 120 K (23%; +40 K) if their carbon can become graphite, against 85 K for guessing their median. Many of the published ones are only upper bounds, and one is disputed. On the old cases, which are no test of the changes, it grew the metal in 19 of the 24 that did (RPBE in 4, and rev-vdW-DF2 in 2 if every adsorbate crowds every other), and wrongly in 3 of the 11 that didn't. It was off by 78 K (16%; +58 K) in 18 lowest reported temperatures of growth, against 47 K for guessing, and by 267 K (50%; +255 K) in 8 of decomposition, or 126 K (24%; +37 K) with graphite, against 86 K. Temperatures outside 50 to 650 °C count as those ends, and without graphite 9 of the 15 precursors didn't decompose below 650 °C. Most of the processes that grew the metal burn the ligands of Ru, Rh or Ir, and none confirms the model's growth from a chloride, or of a silicide or an aluminide. The model also missed our pass mark on published processes for Co, Cu, Ni, Pt, W and four nitrides, with no silicide or aluminide among them. They were listed beforehand, but the model was then changed after runs on closely related cycles, and a few weren't calculated. In rev-vdW-DF2 it grew the metal in 13 of 15 that did (7 if every adsorbate crowds every other, and 4 in RPBE), though two of those were only a Cu precursor's own decomposition. The count stayed at 13 until more of nitrogen's steps were added, which made it 14, but that came after these results had been seen, so the gain is no test. It grew the metal in just 2 of 12 more that had been set aside as poorer tests. It grew a conducting nitride in 2 of 10 that did, and only from 450 °C. Of 28 that gave an oxide, another nitride or nothing, it wrongly grew the conductor in 11 (4 with that crowding), and nothing in 14. With O₂ or O₃ as the only co-reactant, all 12 processes of Co, Cu, Ni and W really gave oxides, but it gave the metal in 7. It was off by a mean 122 K (23% of the absolute temperature; +89 K with its sign) in 11 lowest reported temperatures of growth, most of all on the nitrides, against 79 K for guessing their median. In 11 temperatures of decomposition, many only bounds and none on Cu or Ni, it was off by 264 K (51%; +264 K), or 135 K (26%; +84 K) with graphite, against 66 K. Those figures count as 650 °C the 2 that didn't grow below that, and the 7 that didn't decompose (1 with graphite)."], "members": [{"member": "Ni(CH2CHCH2)2", "note": "Any metal from the precursor by itself grows at this compound face's rates, though it would soon cover the face, so such growth may be false. As the precursor lands, a ligand already lets go of much of its hold on the metal, so its binding includes that, and its first barriers aren't those of the whole molecule. Whether a search finds such a form is partly chance, and can make similar precursors' binding differ by over 2 eV. The precursor's carbon has no sink in the model's main runs, so any that stays shuts the face, and limits the growth by assumption. A lack of deposition by the precursor alone, or a window's upper end, is therefore no sign that it's stable. In the other limit, if its carbon can also become graphite with no barrier, which may be too easy, the precursor alone first goes on depositing at 375 °C in rev-vdW-DF2. Only bare C atoms and chains become graphite, so any other fragments can jam the face, and delay that by over 100 K. In rev-vdW-DF2 at 75 °C a dose converts or removes nearly all of the main solid in the one layer within reach, so with a deeper reach it might go on.", "rev-vdW-DF2": 0.0, "r²SCAN+rVV10": 0.0, "optB88-vdW": 0.0, "RPBE": 0.0}, {"member": "Ni(CH2CHCH2)Cp", "note": "Any metal from the precursor by itself grows at this compound face's rates, though it would soon cover the face, so such growth may be false. The precursor's carbon has no sink in the model's main runs, so any that stays shuts the face, and limits the growth by assumption. A lack of deposition by the precursor alone, or a window's upper end, is therefore no sign that it's stable. Only bare C atoms and chains become graphite, so any other fragments can jam the face, and delay that by over 100 K.", "rev-vdW-DF2": 0.0, "r²SCAN+rVV10": 0.0, "optB88-vdW": 0.0, "RPBE": 0.0}, {"member": "Ni(CO)4", "note": "Any metal from the precursor by itself grows at this compound face's rates, though it would soon cover the face, so such growth may be false. The precursor's carbon has no sink in the model's main runs, so any that stays shuts the face, and limits the growth by assumption. A lack of deposition by the precursor alone, or a window's upper end, is therefore no sign that it's stable. In the other limit, if its carbon can also become graphite with no barrier, which may be too easy, the precursor alone first goes on depositing at 75 °C in rev-vdW-DF2. Only bare C atoms and chains become graphite, so any other fragments can jam the face, and delay that by over 100 K. In r²SCAN+rVV10 the equations couldn't be integrated at some temperatures up to 400 °C, which count as giving no growth.", "rev-vdW-DF2": 0.0, "r²SCAN+rVV10": 0.0, "optB88-vdW": 0.0, "RPBE": 0.0}, {"member": "Ni(EtCp)2", "note": "The precursor's carbon has no sink in the model's main runs, so any that stays shuts the face, and limits the growth by assumption. A lack of deposition by the precursor alone, or a window's upper end, is therefore no sign that it's stable. In the other limit, if its carbon can also become graphite with no barrier, which may be too easy, the precursor alone first goes on depositing at 400 °C in rev-vdW-DF2. Only bare C atoms and chains become graphite, so any other fragments can jam the face, and delay that by over 100 K. In optB88-vdW and RPBE the equations couldn't be integrated at some temperatures up to 400 °C, which count as giving no growth.", "rev-vdW-DF2": 0.0, "r²SCAN+rVV10": 0.0, "optB88-vdW": 0.0, "RPBE": 0.0}, {"member": "Ni(Me-amd)2", "note": "Any metal from the precursor by itself grows at this compound face's rates, though it would soon cover the face, so such growth may be false. As the precursor lands, a ligand already lets go of much of its hold on the metal, so its binding includes that, and its first barriers aren't those of the whole molecule. Whether a search finds such a form is partly chance, and can make similar precursors' binding differ by over 2 eV. The precursor's carbon has no sink in the model's main runs, so any that stays shuts the face, and limits the growth by assumption. A lack of deposition by the precursor alone, or a window's upper end, is therefore no sign that it's stable. In the other limit, if its carbon can also become graphite with no barrier, which may be too easy, the precursor alone first goes on depositing at 100 °C in rev-vdW-DF2. Only bare C atoms and chains become graphite, so any other fragments can jam the face, and delay that by over 100 K. At 225 °C in rev-vdW-DF2; 75 and 225 °C in optB88-vdW the cycles don't settle, but swing, and their mean is given. Such swings need the model's uniform layer, and may not be real. In rev-vdW-DF2 at 75 to 150, 225 to 275 and 325 to 400 °C a dose converts or removes nearly all of the main solid in the one layer within reach, so with a deeper reach it might go on. Near or below the simulated amounts of C* and N*, DFT's layers rebuild the face or react, so their saturation is unsure, and a real face may go on reacting.", "rev-vdW-DF2": 0.0, "r²SCAN+rVV10": 0.0, "optB88-vdW": 0.0, "RPBE": 0.0}, {"member": "Ni(PF3)4", "note": "In rev-vdW-DF2, optB88-vdW and RPBE the equations couldn't be integrated at some temperatures up to 400 °C, which count as giving no growth.", "rev-vdW-DF2": 0.0, "r²SCAN+rVV10": 0.0, "optB88-vdW": 0.0, "RPBE": 0.0}, {"member": "Ni(acac)2", "note": "As the precursor lands, a ligand already lets go of much of its hold on the metal, so its binding includes that, and its first barriers aren't those of the whole molecule. Whether a search finds such a form is partly chance, and can make similar precursors' binding differ by over 2 eV. The precursor's carbon has no sink in the model's main runs, so any that stays shuts the face, and limits the growth by assumption. A lack of deposition by the precursor alone, or a window's upper end, is therefore no sign that it's stable. In the other limit, if its carbon can also become graphite with no barrier, which may be too easy, the precursor alone still stops up to 650 °C in rev-vdW-DF2. Other residues, or fragments that don't reach bare C, can still shut the face, so that is no sign of stability either. In optB88-vdW and RPBE the equations couldn't be integrated at some temperatures up to 400 °C, which count as giving no growth. At 75 °C in RPBE the cycles don't settle, but swing, and their mean is given. Such swings need the model's uniform layer, and may not be real.", "rev-vdW-DF2": 0.0, "r²SCAN+rVV10": 0.0, "optB88-vdW": 0.0, "RPBE": 0.0}, {"member": "Ni(dmap)2", "note": "With shared crowding, 25 K. Any metal from the precursor by itself grows at this compound face's rates, though it would soon cover the face, so such growth may be false. As the precursor lands, a ligand already lets go of much of its hold on the metal, so its binding includes that, and its first barriers aren't those of the whole molecule. Whether a search finds such a form is partly chance, and can make similar precursors' binding differ by over 2 eV. The precursor's carbon has no sink in the model's main runs, so any that stays shuts the face, and limits the growth by assumption. A lack of deposition by the precursor alone, or a window's upper end, is therefore no sign that it's stable. In the other limit, if its carbon can also become graphite with no barrier, which may be too easy, the precursor alone first goes on depositing at 225 °C in rev-vdW-DF2. Only bare C atoms and chains become graphite, so any other fragments can jam the face, and delay that by over 100 K. In rev-vdW-DF2 at 50 to 125 and 250 to 400 °C a dose converts or removes nearly all of the main solid in the one layer within reach, so with a deeper reach it might go on. Near or below the simulated amounts of O*, DFT's layers rebuild the face or react, so their saturation is unsure, and a real face may go on reacting.", "rev-vdW-DF2": 0.0, "r²SCAN+rVV10": 0.0, "optB88-vdW": 0.0, "RPBE": 0.0}, {"member": "Ni(iPr-amd)2", "note": "As the precursor lands, a ligand already lets go of much of its hold on the metal, so its binding includes that, and its first barriers aren't those of the whole molecule. Whether a search finds such a form is partly chance, and can make similar precursors' binding differ by over 2 eV. The precursor's carbon has no sink in the model's main runs, so any that stays shuts the face, and limits the growth by assumption. A lack of deposition by the precursor alone, or a window's upper end, is therefore no sign that it's stable. In the other limit, if its carbon can also become graphite with no barrier, which may be too easy, the precursor alone still stops up to 650 °C in rev-vdW-DF2. Other residues, or fragments that don't reach bare C, can still shut the face, so that is no sign of stability either. In RPBE the equations couldn't be integrated at some temperatures up to 400 °C, which count as giving no growth.", "rev-vdW-DF2": 0.0, "r²SCAN+rVV10": 0.0, "optB88-vdW": 0.0, "RPBE": 0.0}, {"member": "Ni(iPr-dad)2", "note": "As the precursor lands, a ligand already lets go of much of its hold on the metal, so its binding includes that, and its first barriers aren't those of the whole molecule. Whether a search finds such a form is partly chance, and can make similar precursors' binding differ by over 2 eV. The precursor's carbon has no sink in the model's main runs, so any that stays shuts the face, and limits the growth by assumption. A lack of deposition by the precursor alone, or a window's upper end, is therefore no sign that it's stable. In the other limit, if its carbon can also become graphite with no barrier, which may be too easy, the precursor alone still stops up to 650 °C in rev-vdW-DF2. Other residues, or fragments that don't reach bare C, can still shut the face, so that is no sign of stability either. In RPBE the equations couldn't be integrated at some temperatures up to 400 °C, which count as giving no growth.", "rev-vdW-DF2": 0.0, "r²SCAN+rVV10": 0.0, "optB88-vdW": 0.0, "RPBE": 0.0}, {"member": "Ni(tmeda)Cl2", "note": "With shared crowding, 25 K. As the precursor lands, a ligand already lets go of much of its hold on the metal, so its binding includes that, and its first barriers aren't those of the whole molecule. Whether a search finds such a form is partly chance, and can make similar precursors' binding differ by over 2 eV. The precursor's carbon has no sink in the model's main runs, so any that stays shuts the face, and limits the growth by assumption. A lack of deposition by the precursor alone, or a window's upper end, is therefore no sign that it's stable. In the other limit, if its carbon can also become graphite with no barrier, which may be too easy, the precursor alone still stops up to 650 °C in rev-vdW-DF2. Other residues, or fragments that don't reach bare C, can still shut the face, so that is no sign of stability either. Each functional takes free Ni(tmeda)Cl2 at its own lowest spin, with 0 unpaired electrons in rev-vdW-DF2, but 2 in r²SCAN+rVV10 and 2 in RPBE. On the face they all began from rev-vdW-DF2's spin, so one that favours another may bind it too weakly, by up to several tenths of an eV. In rev-vdW-DF2 at 375 to 400 °C a dose converts or removes nearly all of the main solid in the one layer within reach, so with a deeper reach it might go on.", "rev-vdW-DF2": 0.0, "r²SCAN+rVV10": 0.0, "optB88-vdW": 0.0, "RPBE": 0.0}, {"member": "NiCl2", "note": "For this halide the functionals may err downhill. rev-vdW-DF2's enthalpy of NiCl2(g) → Ni(s) + Cl2(g) at 25 °C is 0.29 eV, 63% under CCSD(T)'s 0.78 (which uses the metal's measured sublimation), and optB88-vdW's is near it. So their growth, above all by the precursor alone, may be false or begin too cold. Any metal from the precursor by itself grows at this compound face's rates, though it would soon cover the face, so such growth may be false. AlCl leaves as fast as its vapour pressure in the model allows at 175 °C in optB88-vdW. That rate is an upper bound, and the pressure can be several powers of ten off, so any etching, onset or end of growth there is unsure. In rev-vdW-DF2 NiCl2's dose is over 10,000 times its vapour pressure at 50 to 275 °C, so it would probably just condense there. The model doesn't let it, so any growth there may be false. In rev-vdW-DF2 at 75 to 400 °C a dose converts or removes nearly all of the main solid in the one layer within reach, so with a deeper reach it might go on.", "rev-vdW-DF2": 0.0, "optB88-vdW": 0.0, "RPBE": 0.0}, {"member": "NiCp(NO)", "note": "Any metal from the precursor by itself grows at this compound face's rates, though it would soon cover the face, so such growth may be false. The precursor's carbon has no sink in the model's main runs, so any that stays shuts the face, and limits the growth by assumption. A lack of deposition by the precursor alone, or a window's upper end, is therefore no sign that it's stable. In the other limit, if its carbon can also become graphite with no barrier, which may be too easy, the precursor alone still stops up to 650 °C in rev-vdW-DF2. Other residues, or fragments that don't reach bare C, can still shut the face, so that is no sign of stability either.", "rev-vdW-DF2": 0.0, "r²SCAN+rVV10": 0.0, "optB88-vdW": 0.0, "RPBE": 0.0}, {"member": "NiCp2", "note": "The precursor's carbon has no sink in the model's main runs, so any that stays shuts the face, and limits the growth by assumption. A lack of deposition by the precursor alone, or a window's upper end, is therefore no sign that it's stable. In the other limit, if its carbon can also become graphite with no barrier, which may be too easy, the precursor alone first goes on depositing at 450 °C in rev-vdW-DF2. Only bare C atoms and chains become graphite, so any other fragments can jam the face, and delay that by over 100 K.", "rev-vdW-DF2": 0.0, "r²SCAN+rVV10": 0.0, "optB88-vdW": 0.0, "RPBE": 0.0}]}]}